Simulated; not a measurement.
{"formula": "Lu5Tc2O12", "space_group": "C2/m", "property": "magnetic ground state among collinear orders", "method": {"name": "r²SCAN", "program": "dft", "known_error": "On insulators without a U in our tests, it told rightly whether a magnet has a net moment or is an antiferromagnet in 124 of 135, missed measured ordered moments by 0.4 μB on average, and gave an order to 9 of 22 that really have none. Its competing phases and elements may have used any of our builds. Put on one zero, their energies agreed within 0.13 meV per atom in nine of ten, but about one magnetic run in fifty ended in another state."}, "notes": ["The moments are spins alone, and a site's is that within a sphere whose radius is about 0.4 of its atom's shortest bond. That holds only a third to three quarters of a 4d or 5d ion's spin.", "A label such as O4 counts that element's sites, in the structure's order."], "caution": "Some of these results are doubtful; see the notes after them.", "structure": {"cell": {"a": 12.114, "b": 5.598, "c": 7.311, "beta": 107.83}, "sites": [["Lu", "2a", 0, 0, 0], ["Lu", "4i", 0.3026, 0, 0.1403], ["Lu", "4i", 0.314, 0, 0.6766], ["Tc", "4h", 0, 0.2195, 0.5], ["O", "4i", 0.0025, 0, 0.2954], ["O", "4i", 0.4992, 0, 0.3176], ["O", "8j", 0.1529, 0.252, 0.072], ["O", "8j", 0.1668, 0.2539, 0.5867]], "relaxed_in": "r²SCAN", "starting_structure": "a guess, made by putting other elements into another crystal's structure, and relaxing or resizing it with learned potentials"}, "values": {"magnetic_order": "ferrimagnetic", "kind_of_order_is_decided_in_this_method": true, "net_moment_μB_per_formula_unit": 1.0, "magnetisation_T": 0.049, "site_moments_μB": {"Tc": [1.07, -0.51], "O4": [0.11, -0.03]}, "list_of_orders": [{"order": "spins opposed in all of the Tc–Tc pairs at 2.37 Å, none at 3.18 Å, half at 6.08 Å and all at 7.34 Å", "energy_meV_per_magnetic_atom": -39}, {"order": "spins opposed in all of the Tc–Tc pairs at 2.37 Å, none at 3.18 Å, half at 6.08 Å and none at 7.34 Å", "energy_meV_per_magnetic_atom": -38}, {"order": "the ground state's order (spins opposed in all of the Tc–Tc pairs at 2.37 Å, all at 3.18 Å, all at 6.08 Å and none at 7.34 Å)", "energy_meV_per_magnetic_atom": -36}, {"order": "spins opposed in all of the Tc–Tc pairs at 2.37 Å, all at 3.18 Å, none at 6.08 Å and all at 7.34 Å", "energy_meV_per_magnetic_atom": -20}, {"order": "parallel spins (0.3 μB on Tc)", "energy_meV_per_magnetic_atom": 0}]}, "ground_state": {"method": "r²SCAN", "program": "dft", "energy_above_hull_meV_per_atom": 0}, "notes_on_the_results": {"notes": ["By their coarse meshes of k-points, the list's energies can be several meV off.", "Spins are opposed in all of the Tc–Tc pairs at 2.46 Å and in all at 3.14 Å.", "This is the lowest state found from 16 collinear starts. The list's distances and energies, per Tc, are from rougher runs with fewer k-points, on the structure to which parallel spins first relaxed. With the two compared states relaxed and with the full k-points, this state lies 75 meV per Tc below parallel spins. The order that is lowest in the list ends 4.3 meV per Tc above this one. The list leaves out further states, from −20 up.", "Parallel spins gain 10.2 meV per Tc when they are relaxed from the opposed order's symmetrised structure, with the net moment held at 3 μB in the primitive cell, instead of the 1.0 that they had reached freely. That shifts atoms by up to 0.06 Å, and the gain includes any tilts or other moves that come with it. The comparison of the orders is with that state.", "In its magnetic order, a distortion shifts atoms by up to 0.04 Å, which is averaged out in the structure that is given. Before that averaging, half of Tc has 6 O (2 at 1.96, 2 at 1.97 and 2 at 2.06 Å) and half has 6 O (2 at 1.90, 2 at 1.93 and 2 at 2.06 Å).", "Without a U, the gap in r²SCAN of a compound with moments on an open d shell can be several times too narrow."]}}